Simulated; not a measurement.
{"material": "Im-3m Cs(100) on Pnma TlF₃(010)", "family": "metals on semiconductors and insulators", "design": {"substrate": "TlF3", "film": "Cs", "fit": 1}, "method": "Our DFT code. r²SCAN+rVV10 with PAW at 480 eV and a dipole correction, on two stoichiometric slabs that meet at one interface, in vacuum. A metal's slab is about 12 Å thick, and another's about 18 to 22 Å, or less in the densest crystals. The learned potential PET-MAD, with D3, thins the strained film, relaxes each slab's far face, and searches the placings of a few stored endings. It moves a magnetic metal, and some other magnets, only as a whole, and those thin as a usual metal does. For up to three pairs of endings, DFT then relaxes up to 6 Å on each side of the interface, with the rest of the film rigid, and the same atoms of each slab alone. The values are those of the pair with the highest work of separation less the cost of its two cuts, which is the potential's less what the bare slabs gain in DFT. Band edges are the unstrained bulk crystals' in HSE06, plus spin–orbit shifts from r²SCAN in VASP where an element is as heavy as Cu (in a magnet, only with Se, Br, Te or I). They are lined up by the atoms' potentials in each slab's middle, and followed to the interface along any field there. Where a metal's carriers enter r²SCAN's own bands, they are read just behind the relaxed atoms. The crystals were relaxed once beforehand in VASP's r²SCAN+rVV10, and PET-MAD ranked their faces.", "check_against_measurements": {"summary": "The barriers were compared with published measurements on 249 pairs, whatever face was measured and with a pair's two barriers related by its measured gap, and were 0.45 eV off for electrons and 0.53 for holes (root mean square), with the largest misses on wide gaps. Their differences between two substrates under one metal beat predicting none, though for electrons only narrowly without the gaps of over 5 eV, but those between two metals on one substrate didn't: they were 0.44 eV off against 0.38, though 70% of those measured at 0.2 eV or more had the right sign. The works were compared with those of 62 pairs, mostly from liquid drops on ceramics or glass and then raised by 28% (the median by which the solid metals' calculated surface energies exceed their liquids' measured surface tensions), and were 0.76 J/m² too high on average, most of all on nitrides, SiC and diamond, and their differences were worse than predicting none (1.04 against 0.54 J/m²). The dipole is unchecked. Where two metals' barriers were calculated to differ by 0.65 eV or more, the measured difference was typically a third of that, so a ranking of metals is the calculation's, and may not hold in real contacts. The 25 electron barriers that were calculated at 0.6 eV or less, with 1.5 eV or more for holes, were 0.5 eV too low on average. About a fifth of the library was added after this comparison: most of its magnets, ordered alloys and semimetals, every crystal of over 24 atoms, and those with Pr, Nd or a noble gas. Eleven electron barriers with those metals, seven of them Cr's, were then 0.77 eV off, or 0.43 without Cr on BN, which was 2.2 eV too low. Three more were stopped unfinished.", "properties": {"electron barrier": {"bar": "missed, with an error in a change of substrate of 0.63 eV, against a bar of 0.40 and 1.31 for predicting no change", "least_change_taken_as_resolved": "0.65 eV"}, "hole barrier": {"bar": "missed, with an error in a change of substrate of 0.80 eV, against a bar of 0.40 and 1.71 for predicting no change", "least_change_taken_as_resolved": "0.8 eV"}}, "failed": {"a barrier's change between two metals on one substrate": "an error of 0.44 eV, against a bar of 0.40 and 0.38 for predicting no change", "work of separation": "an error in a change of 1.04 J/m², against a bar of 0.45 and 0.54 for predicting no change"}}, "known_limit": "Against measurements of liquid metals on crystals with a gap, this method's works of separation did worse than predicting no change. They are those of ideal, clean faces, and can be many times the measured ones, above all on diamond, SiC and nitrides.", "no_result": "In the learned potential PET-MAD the two crystals' atoms mix at once, so the search found no abrupt interface.", "run_times": ["r²SCAN+rVV10 potentials and edges of a bulk crystal in our DFT code (16 atoms): 5 s on 16 vCPUs (AMD EPYC).", "HSE06 band edges of a bulk crystal in our DFT code (16 atoms): 10 s on 16 vCPUs (AMD EPYC)."]}